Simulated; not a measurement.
{"material": "amorphous Si₁₇Se₅₇.₃Te₂₅.₇", "family": "chalcogenide glasses", "design": {"Ge": 0, "As": 0, "Sb": 0, "Si": 17, "Ga": 0, "chalcogens": {"Se": 69, "Te": 31}}, "nominal_atomic_percent": {"Si": 17, "Se": 57.27, "Te": 25.73}, "method": "One small cell of this glass, which a learned potential quenched from the melt. r²SCAN-D3 in the DFT code relaxed the atoms without spin, in a cell whose volume the potential had set, and HSE06 was run on the result. A gap lies between a cell's highest filled and lowest empty levels at Γ. The gap without tail states leaves about four orbitals per hundred atoms out of each band. The formation energy is from the elements' crystals, with no correction. The quench is many orders of magnitude faster than any real melt's, and the glass has no hydrogen or pores, so a deposited film may be denser or lighter. This composition may crystallise or unmix when it is really melted. In tests r²SCAN-D3 lowered the potential's resting cells by 20 to 75 meV/atom, so the potential's structures are approximate.", "check_against_measurements": "None of these values has been checked against measurements.", "atoms_in_the_cell": {"Se": 45, "Si": 13, "Te": 20}, "shows_crystalline_order": false, "formation_energy_ev_per_atom": -0.138, "r2scan_gap_ev": 0.138, "r2scan_gap_without_tail_states_ev": 1.365, "hse06_gap_ev": 0.191, "hse06_gap_without_tail_states_ev": 1.832, "relaxation": {"converged": true, "steps": 20, "energy_change_ev": -2.648, "largest_force_left_ev_per_angstrom": 0.066}, "structure_from_the_learned_potential": {"cubic_cell_side_angstrom": 13.776, "positions_angstrom": {"Se": [[6.114, 2.411, 9.164], [5.711, 9.584, 2.339], [1.388, 4.957, 4.186], [2.502, 4.484, 8.473], [9.93, 3.119, 0.963], [9.215, 5.984, 6.473], [7.086, 5.881, 3.605], [13.221, 6.346, 4.385], [3.155, 8.308, 5.109], [3.863, 13.012, 1.382], [12.293, 11.668, 1.401], [6.516, 13.149, 4.14], [6.864, 8.769, 5.988], [13.585, 4.553, 0.838], [4.741, 5.648, 10.817], [1.866, 2.751, 12.006], [4.789, 10.363, 12.411], [11.829, 4.245, 11.5], [7.134, 11.704, 7.544], [10.698, 2.756, 8.085], [4.191, 8.163, 8.597], [7.202, 12.74, 9.637], [7.827, 2.6, 5.717], [6.82, 7.373, 13.475], [5.958, 2.3, 2.307], [3.111, 7.608, 0.279], [12.302, 2.571, 3.841], [5.479, 5.466, 7.094], [1.684, 12.398, 6.127], [6.67, 3.585, 12.781], [9.847, 10.971, 4.4], [9.217, 11.871, 10.538], [8.688, 9.586, 10.6], [12.991, 9.545, 6.333], [9.494, 1.606, 11.308], [11.53, 13.446, 5.987], [4.667, 0.058, 11.569], [12.606, 1.037, 13.375], [1.673, 1.851, 1.925], [13.477, 7.113, 12.458], [4.378, 2.1, 5.859], [0.99, 12.959, 8.272], [7.21, 12.898, 0.386], [9.205, 9.485, 2.701], [3.906, 5.401, 0.781]], "Si": [[5.526, 5.549, 12.965], [10.135, 3.478, 10.164], [5.092, 8.779, 0.285], [6.159, 1.619, 4.502], [5.909, 0.021, 2.037], [0.523, 2.525, 0.066], [0.326, 3.48, 2.798], [5.124, 12.439, 13.349], [4.687, 9.134, 6.6], [10.977, 2.545, 12.782], [7.097, 6.479, 5.815], [6.033, 3.231, 6.993], [6.494, 4.188, 10.572]], "Te": [[13.355, 7.847, 2.308], [0.253, 7.654, 8.43], [9.653, 5.828, 3.715], [8.574, 5.46, 9.867], [13.405, 10.411, 3.379], [2.124, 0.189, 11.749], [0.694, 9.422, 12.561], [2.122, 9.603, 9.062], [13.621, 0.475, 4.795], [10.0, 5.636, 0.875], [3.381, 10.124, 3.298], [1.122, 5.866, 10.429], [12.199, 12.794, 8.375], [0.741, 2.917, 7.684], [10.477, 10.114, 0.55], [4.59, 11.638, 7.014], [10.502, 9.43, 6.377], [12.351, 4.624, 7.44], [10.992, 8.558, 10.145], [12.407, 10.723, 11.199]]}}, "structure_relaxed_by_dft": {"cubic_cell_side_angstrom": 13.776, "positions_angstrom": {"Se": [[6.308, 2.408, 9.124], [5.963, 9.741, 2.217], [1.108, 4.983, 4.407], [2.43, 4.142, 8.72], [10.039, 2.91, 1.129], [9.156, 5.738, 6.523], [6.939, 6.298, 3.758], [12.95, 6.369, 4.255], [3.65, 8.374, 5.038], [3.682, 13.012, 1.196], [11.99, 11.801, 2.157], [6.536, 13.168, 3.825], [7.082, 8.6, 6.879], [13.537, 4.477, 0.943], [4.842, 5.727, 10.679], [1.994, 2.712, 12.321], [4.764, 10.292, 12.378], [11.972, 4.157, 11.648], [7.314, 12.245, 7.423], [10.648, 2.708, 8.29], [4.006, 8.368, 8.712], [7.166, 12.587, 9.791], [7.711, 2.596, 5.579], [6.886, 7.34, 13.32], [5.604, 2.363, 2.339], [3.269, 7.608, 0.237], [12.084, 2.403, 3.718], [5.307, 5.353, 7.017], [1.689, 12.335, 5.852], [6.567, 3.486, 12.679], [9.093, 10.189, 3.989], [9.116, 11.959, 10.805], [9.039, 9.629, 11.324], [12.75, 10.258, 5.657], [9.494, 1.671, 11.473], [11.956, 0.336, 6.388], [4.264, 13.552, 11.211], [12.696, 0.923, 13.495], [1.704, 1.926, 2.249], [13.48, 7.283, 12.47], [4.34, 1.856, 5.975], [1.48, 13.164, 8.065], [6.965, 13.228, 0.04], [9.211, 9.062, 1.978], [3.957, 5.393, 0.735]], "Si": [[5.506, 5.502, 12.858], [10.194, 3.554, 10.343], [5.246, 8.767, 0.272], [6.038, 1.544, 4.453], [5.728, 0.137, 1.833], [0.585, 2.446, 0.307], [0.133, 3.467, 2.986], [4.913, 12.437, 13.14], [4.885, 9.229, 6.796], [11.097, 2.478, 12.92], [7.106, 6.459, 6.05], [5.968, 3.165, 6.957], [6.552, 4.229, 10.494]], "Te": [[13.365, 7.825, 2.166], [0.166, 7.519, 8.349], [9.314, 5.37, 3.683], [8.676, 5.573, 10.225], [0.124, 10.302, 3.309], [1.81, 0.281, 11.505], [0.705, 9.504, 13.012], [1.85, 9.689, 8.657], [0.083, 0.388, 4.617], [9.154, 5.252, 0.779], [3.75, 10.262, 3.328], [1.113, 6.12, 10.522], [12.765, 12.647, 8.309], [0.543, 2.746, 8.012], [10.79, 10.504, 0.448], [4.878, 11.78, 6.891], [10.673, 8.831, 5.453], [12.217, 4.468, 7.342], [11.245, 9.034, 10.109], [12.815, 10.965, 11.201]]}}, "run_times": ["a learned potential's quench at 0.5 K/ps in LAMMPS, 4 melts to a run, 4 runs (400 atoms): 4,654 to 6,572 s each on 4 vCPUs (AMD EPYC).", "a learned potential's quench of 6 small cells in LAMMPS (82 atoms): 218 s on 4 vCPUs (AMD EPYC).", "r²SCAN-D3 relaxation, 6 runs (78 to 82 atoms): 196 to 677 s each on 16 vCPUs (Intel Xeon).", "r²SCAN-D3 single point, 6 runs (78 to 82 atoms): 14 to 26 s each on 16 vCPUs (AMD EPYC, Intel Xeon).", "HSE06 single point, 6 runs (78 to 82 atoms): 31 to 64 s each on 16 vCPUs (AMD EPYC, Intel Xeon)."]}